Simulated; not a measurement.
{"property": "segregation of a dopant, solute or vacancy to a planar fault", "host": "GaAs", "host_structure": "zinc-blende", "fault": "antiphase boundary on (1 1 0)", "guest": "interstitial Na, at a charge of +1", "series": ["Interstitials at the antiphase boundary on (1 1 0) in zinc-blende GaAs"], "definition": "A segregation energy is that of the cell with the guest at a site, less that with it at the reference, 9.1 Å from the fault's middle. A negative one means that the fault binds the guest. The two elements change places across the boundary, so that as built like atoms bond, as many of each. As the clean fault relaxed, its two sides moved 0.3 Å sideways from the ideal structure's. The cell has a uniform background of opposite charge, and no free carriers. The record is for this charge alone, which needn't be the stable one.", "method": "r²SCAN in VASP 6.6.1, with plane waves and PAW, in a fixed periodic cell of 216 sites, in which the faults lie 18 Å apart and the guest 11.3 Å from its images. The learned potential PET-MAD, which knows no charge, relaxed 37 starts, in the empty spheres and bonds near the fault and far from it. r²SCAN relaxed every atom from 23 starts, among them the potential's lowest forms, shaken and without symmetry. It took the PAW files As, Ga and Na_pv, and our own optimiser moved the atoms. Any Bader charges are critic2's, on VASP's grid, and any moments are within the PAW spheres. The plane waves had a cutoff of 350 eV, with Gaussian smearing of 0.01 eV, and energies are taken to zero width. The k-mesh was 2×2×1, shifted off Γ. Each final structure was run with and without spin, unless it had closed shells and a gap of over 0.4 eV, and the lower state kept. HSE06 and PBEsol repeated the main sites as single points on r²SCAN's structures, at 350 and 350 eV. The structures were scaled by 1.002 for PBEsol, which brings the pure host to that functional's own volume. HSE06 began from r²SCAN's spin, at the one k-point (¼, ¼, ¼) and with a coarser grid for the orbitals, and its energies add r²SCAN's change from those to its own mesh and grid. There is no spin–orbit coupling, and no vibration or temperature. Neighbours are listed out to 3.00 Å, or to 1.22 times the nearest one's distance if that is more. The clean fault's and the perfect crystal's values are from smaller cells, with their own meshes and cutoffs. VASP's warning BRMIX is harmless where it comes from starting a charged cell with neutral atoms' densities.", "known_errors": "No segregation energy has been checked against a measurement. Wider or longer cells moved ten guests' energies by 0.003 eV (3%) on average, and at most by 0.019. A search with about three times the starts, and harder shakes, changed one of 32 cases drawn at random by over 0.01 eV: an interstitial H, by 0.08. None of those guests had a lone pair. Any checks and tests that are quoted were made in another program, our DFT code, on like cells. On 33 cases in semiconductors, the two programs' segregation energies differed on average by 0.005 eV (2%) in r²SCAN and 0.004 (2%) in HSE06, and at most by 0.04 of 1.5 eV.", "segregation_energy_on_the_lowest_site_found_in_the_fault's_own_layers_eV": {"r2SCAN": -0.029, "HSE06": -0.034, "PBEsol": -0.01}, "agreement": "A method is within 0.01 of zero, so the sign is unsure. They span 0.024, or 99% of their mean size.", "lowest_site_near_the_fault": {"height_ang": -3.0, "segregation_energy_eV": {"r2SCAN": -0.091, "HSE06": -0.098, "PBEsol": -0.084}}, "sites": [{"height_ang": -1.0, "segregation_energy_eV": {"r2SCAN": -0.029, "HSE06": -0.034, "PBEsol": -0.01}, "r2SCAN": {"neighbours_ang": "1 Ga at 2.617, 1 Ga at 2.623, 1 Ga at 2.635, 1 As at 2.665, 1 As at 2.864, 2 As at 2.880, 1 Ga at 2.879, 1 Ga at 2.885, 1 As at 2.889", "bader_charge_e": 0.8, "gap_on_a_mesh_that_misses_the_band_edges_eV": 1.09}}, {"height_ang": -1.01, "segregation_energy_eV": {"r2SCAN": 0.1}, "r2SCAN": {"neighbours_ang": "1 Ga at 2.572, 2 As at 2.599, 1 As at 2.616, 1 Ga at 2.866, 1 As at 2.906, 1 As at 2.914, 1 Ga at 2.935, 1 Ga at 2.940, 1 Ga at 2.973", "bader_charge_e": 0.8, "gap_on_a_mesh_that_misses_the_band_edges_eV": 1.09}}, {"height_ang": -3.0, "segregation_energy_eV": {"r2SCAN": -0.091, "HSE06": -0.098, "PBEsol": -0.084}, "r2SCAN": {"neighbours_ang": "2 Ga at 2.657, 1 Ga at 2.670, 1 Ga at 2.710, 3 As at 2.842, 2 As at 2.875, 1 As at 2.885", "bader_charge_e": 0.8, "gap_on_a_mesh_that_misses_the_band_edges_eV": 1.14}}, {"height_ang": -3.02, "segregation_energy_eV": {"r2SCAN": 0.265}, "r2SCAN": {"neighbours_ang": "1 As at 2.547, 2 As at 2.573, 1 As at 2.582, 2 Ga at 2.922, 1 Ga at 2.925, 1 Ga at 2.938, 1 Ga at 2.957, 1 Ga at 2.971", "bader_charge_e": 0.8, "gap_on_a_mesh_that_misses_the_band_edges_eV": 1.13}}, {"height_ang": -5.03, "segregation_energy_eV": {"r2SCAN": 0.162}, "r2SCAN": {"neighbours_ang": "3 As at 2.578, 1 As at 2.583, 1 Ga at 2.907, 3 Ga at 2.923, 2 Ga at 2.928", "bader_charge_e": 0.8, "gap_on_a_mesh_that_misses_the_band_edges_eV": 1.19}}, {"height_ang": -5.04, "segregation_energy_eV": {"r2SCAN": 0.014}, "r2SCAN": {"neighbours_ang": "3 Ga at 2.641, 1 Ga at 2.649, 3 As at 2.856, 2 As at 2.865, 1 As at 2.871", "bader_charge_e": 0.8, "gap_on_a_mesh_that_misses_the_band_edges_eV": 1.18}}, {"height_ang": -7.04, "segregation_energy_eV": {"r2SCAN": 0.174}, "r2SCAN": {"neighbours_ang": "1 As at 2.573, 2 As at 2.582, 1 As at 2.585, 2 Ga at 2.905, 1 Ga at 2.916, 1 Ga at 2.921, 2 Ga at 2.930", "bader_charge_e": 0.8, "gap_on_a_mesh_that_misses_the_band_edges_eV": 1.25}}, {"height_ang": -9.04, "segregation_energy_eV": {"r2SCAN": 0.173}, "r2SCAN": {"neighbours_ang": "2 As at 2.575, 2 As at 2.580, 1 Ga at 2.907, 3 Ga at 2.924, 2 Ga at 2.930", "bader_charge_e": 0.8, "gap_on_a_mesh_that_misses_the_band_edges_eV": 1.28}}, {"height_ang": 9.05, "role": "the reference", "stands_at_eV": 0.0, "r2SCAN": {"neighbours_ang": "2 Ga at 2.644, 2 Ga at 2.648, 1 As at 2.846, 2 As at 2.857, 2 As at 2.865, 1 As at 2.880", "bader_charge_e": 0.8, "gap_on_a_mesh_that_misses_the_band_edges_eV": 1.28}}], "clean_fault_r2SCAN": {"energy_mJ_per_m2": 497, "expansion_along_the_normal_ang": 0.044, "volume_for_each_site_ang3": 22.86}, "perfect_crystal_r2SCAN": {"space_group": "F-43m (216)", "unstrained_cell_to_which_the_indices_refer": {"a_ang": 5.672, "b_ang": 5.672, "c_ang": 5.672, "alpha": 90.0, "beta": 90.0, "gamma": 90.0}, "bulk_modulus_at_fixed_shape_and_sites_GPa": 74, "unstrained_gap_on_its_own_denser_mesh_eV": 0.98}, "structures_r2SCAN": {"about": "The atoms are those nearest the guest, in Å from it, with z along the fault's normal.", "cell_ang": [[0.0, 11.344, 0.0], [-12.032, 0.0, 0.0], [0.0, 0.0, 36.183]], "at_a_height_of_-1.0_ang": ["Na 0.000 0.000 0.000", "Ga 2.159 1.477 0.074", "Ga -2.168 1.474 0.073", "Ga -0.008 -1.426 -2.215", "As -0.006 -1.620 2.116", "As -0.005 2.863 -0.042", "As -0.008 -2.878 -0.068", "Ga 2.065 -0.108 2.003", "As 2.008 0.093 -2.062", "Ga -2.076 -0.109 2.001", "As -2.022 0.093 -2.062"], "at_the_reference": ["Na 0.000 0.000 0.000", "Ga -2.146 -1.541 0.000", "Ga 0.006 1.508 -2.174", "Ga 0.006 1.508 2.177", "Ga 2.155 -1.539 0.000", "As 0.007 2.846 0.001", "As -2.016 -0.022 -2.024", "As -2.016 -0.022 2.025", "As 2.028 -0.021 -2.023", "As 2.027 -0.021 2.025", "As 0.005 -2.880 0.001"]}, "run_times": ["r²SCAN relaxation of the perfect crystal, in VASP (2 atoms): 119 s on 16 vCPUs (AMD EPYC).", "a search of a boundary's structures on the learned potential PET-MAD (36 atoms): 44 s on 16 vCPUs (AMD EPYC).", "r²SCAN relaxation of a fault, with single points of it and of the perfect crystal, in VASP (36 atoms): 2,932 s on 32 vCPUs (AMD EPYC).", "a search of a guest's sites and forms on the learned potential PET-MAD (216 atoms): 372 s on 16 vCPUs (AMD EPYC).", "r²SCAN runs of the wide cell without a guest, in VASP, 2 runs (216 atoms): 570 to 3,442 s each on 32 vCPUs (AMD EPYC, Intel Xeon).", "r²SCAN relaxation and single point of a guest at one site, in VASP, 23 runs (217 atoms): 2,197 to 6,948 s each on 32 vCPUs (AMD EPYC, Intel Xeon).", "HSE06 single points on r²SCAN's structures, in VASP, 3 runs (217 atoms): 2,735 to 6,146 s each on 32 vCPUs (AMD EPYC).", "PBEsol search for the perfect crystal's volume, in VASP (2 atoms): 22 s on 16 vCPUs (Intel Xeon).", "PBEsol single points on r²SCAN's structures, in VASP, 3 runs (217 atoms): 219 to 369 s each on 32 vCPUs (AMD EPYC, Intel Xeon)."]}